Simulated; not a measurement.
{"property": "wetting of a surface by a metal: the energies of its first pseudomorphic layers", "metal": "Al", "substrate": "bare TaC(100)", "series": ["Whole layers on bare TaC(100), by the metal", "Whole layers of Al, by the substrate"], "slab": "The slab was cut from the bulk crystal, with 8 atomic layers. The lowest 2 are held at the bulk's places. Its cell has 16 atoms. ", "method": "Plane-wave PAW DFT, with a dipole correction, a 15×15 k-mesh and 0.15 eV of Gaussian smearing, from which the energies are extrapolated to none. r²SCAN+rVV10 (cutoff 450 eV) chose the structures. PBEsol (420 eV), rev-vdW-DF2 (420 eV) and RPBE (420 eV) relaxed those again wherever they give a value, with no wider search. All are on r²SCAN+rVV10's lattice. In the DFT code each final energy had a search for lower electronic states with collinear spins, which doesn't try every magnetic order. There is no spin–orbit, zero-point or thermal term, and no vibrations were calculated. The free atom is in each method's lowest state, which needn't be the real atom's.", "search": "Each layer has one atom in the face's smallest cell. It was relaxed from several symmetric places on each of the lowest stacks so far. Each method then relaxed the best again from a shifted start with no symmetry, while the other places may be saddles. The face's smallest cell allows nothing with a longer period, such as a slightly denser or looser layer, a dislocation, a ripple, or an alloy or antiferromagnetic order within a layer, any of which could lie lower. The clean face is unreconstructed too, which favours wetting where the real one reconstructs.", "definitions": "A layer's energy is the best stack's with it less the best without it, for each atom, over the unstrained bulk metal. If the first is negative, a whole layer is lower than large islands on this bare surface, so the metal wets it in equilibrium. If it's positive, this pseudomorphic layer alone doesn't wet.", "known_errors": "This method missed our own mark against measurements. In r²SCAN+rVV10 the first layer's sign gave the observed growth in 29 of 35 pairs, and wrongly said 'wets' in 1 and 'does not wet' in 5, while guessing that metals alone are wetted gets 29. Most of the latter misses are cobalt's. Real growth needn't be in equilibrium, and no nitride or carbide was among those pairs. On twelve of their own faces, metals' layers, which should be zero, were within 0.04 eV of it (about 1% of their cohesive energies). The smallest cell can hold a layer that isn't stable. ", "layers'_energies_over_the_bulk_metal_eV": {"layer 1": {"r²SCAN+rVV10": 0.08, "PBEsol": 0.02, "rev-vdW-DF2": -0.06, "RPBE": 0.16}, "layer 2": {"r²SCAN+rVV10": -0.03, "PBEsol": -0.01, "rev-vdW-DF2": 0.0, "RPBE": 0.02}, "layer 3": {"r²SCAN+rVV10": 0.27, "PBEsol": 0.23, "rev-vdW-DF2": 0.22, "RPBE": 0.22}}, "agreement_on_the_sign": {"layer 1": "the methods disagree", "layer 2": "too close to tell, as a value is within 0.04 eV of zero", "layer 3": "all 4 methods agree"}, "first_layer's_change_of_the_surface_energy_J_per_m2": {"r²SCAN+rVV10": 0.13, "PBEsol": 0.03, "rev-vdW-DF2": -0.1, "RPBE": 0.25}, "first_layer's_binding_against_free_atoms_eV": {"r²SCAN+rVV10": 3.66, "PBEsol": 3.79, "rev-vdW-DF2": 3.41, "RPBE": 3.0}, "free_atom's_unpaired_electrons": {"r²SCAN+rVV10": 1.0, "PBEsol": 1.0, "rev-vdW-DF2": 1.0, "RPBE": 1.0}, "bulk_metal_cohesive_energy_eV": {"r²SCAN+rVV10": 3.74, "PBEsol": 3.81, "rev-vdW-DF2": 3.35, "RPBE": 3.16}, "in_r²SCAN+rVV10": {"surface_cell_ang": [[2.62, -1.747], [1.747, 2.62]], "bulk_metal": "fcc, with a = 3.990 Å", "principal_strains_of_the_layers_percent": {"against its own fcc (100)": [11.6, 11.6], "against bcc (100) at the same volume per atom": [-0.5, -0.5]}, "clean_slab": {"work_function_eV": 3.68}, "with 1 layer": {"neighbours_beneath_from_the_first_layer_up": ["1 C at 2.07 Å, and straight above C at a depth of 2.07 Å"], "top_layer's_other_places_over_this_one_eV": {"1 Ta at 2.96 Å, and straight above Ta at a depth of 2.96 Å": 0.96}, "bader_charges_from_the_first_layer_up_e": [0.59], "Hirshfeld_moments_from_the_first_layer_up_muB": [0.0], "work_function_eV": 4.47, "atoms_ang": ["Ta 0.000 0.000 2.000", "C 2.184 0.437 2.000", "C 0.000 0.000 4.227", "Ta 2.184 0.437 4.227", "Ta 0.000 0.000 6.445", "C 2.184 0.437 6.456", "C 0.000 0.000 8.654", "Ta 2.184 0.437 8.706", "Ta 0.000 0.000 10.884", "C 2.184 0.437 10.910", "C 0.000 0.000 13.126", "Ta 2.184 0.437 13.103", "Ta 0.000 0.000 15.354", "C 2.184 0.437 15.348", "Ta 2.184 0.437 17.474", "C 0.000 0.000 17.594", "Al 0.000 0.000 19.660"]}, "with 2 layers": {"neighbours_beneath_from_the_first_layer_up": ["1 C at 2.00 Å, and straight above C at a depth of 2.00 Å", "4 Al at 2.73 Å, and straight above Ta at a depth of 3.70 Å"], "bader_charges_from_the_first_layer_up_e": [0.63, 0.01], "Hirshfeld_moments_from_the_first_layer_up_muB": [0.0, 0.0], "work_function_eV": 4.24, "atoms_ang": ["Ta 0.000 0.000 2.000", "C 2.184 0.437 2.000", "C 0.000 0.000 4.227", "Ta 2.184 0.437 4.227", "Ta 0.000 0.000 6.447", "C 2.184 0.437 6.457", "C 0.000 0.000 8.655", "Ta 2.184 0.437 8.711", "Ta 0.000 0.000 10.885", "C 2.184 0.437 10.916", "C 0.000 0.000 13.130", "Ta 2.184 0.437 13.113", "Ta 0.000 0.000 15.372", "C 2.184 0.437 15.348", "Ta 2.184 0.437 17.488", "C 0.000 0.000 17.607", "Al 0.000 0.000 19.609", "Al 2.184 0.437 21.185"]}, "with 3 layers": {"neighbours_beneath_from_the_first_layer_up": ["1 C at 2.01 Å, and straight above C at a depth of 2.01 Å", "4 Al at 2.73 Å, and straight above Ta at a depth of 3.74 Å", "4 Al at 2.79 Å and 1 Al at 3.26 Å, and straight above Al at a depth of 3.26 Å"], "bader_charges_from_the_first_layer_up_e": [0.6, -0.02, 0.04], "Hirshfeld_moments_from_the_first_layer_up_muB": [0.0, 0.0, 0.0], "work_function_eV": 4.22, "atoms_ang": ["Ta 0.000 0.000 2.000", "C 2.184 0.437 2.000", "C 0.000 0.000 4.227", "Ta 2.184 0.437 4.227", "Ta 0.000 0.000 6.456", "C 2.184 0.436 6.454", "C 0.001 0.000 8.658", "Ta 2.184 0.436 8.707", "Ta 0.001 -0.001 10.880", "C 2.185 0.436 10.924", "C 0.001 -0.001 13.127", "Ta 2.185 0.436 13.136", "Ta 0.001 -0.001 15.364", "C 2.185 0.436 15.349", "Ta 2.185 0.436 17.469", "C 0.001 -0.001 17.627", "Al 0.001 -0.001 19.632", "Al 2.185 0.436 21.208", "Al 4.368 0.873 22.890"]}}, "run_times": ["r²SCAN+rVV10 relaxation of a clean slab (16 atoms): 367 s on 16 vCPUs (Intel Xeon).", "r²SCAN+rVV10 relaxation of whole layers, with the search for lower states, in the DFT code, 5 runs (17 to 18 atoms): 199 to 1,154 s each on 8 vCPUs (AMD EPYC, Intel Xeon).", "r²SCAN+rVV10 relaxation of whole layers from a shifted start, with no symmetry, in the DFT code, 4 runs (17 to 18 atoms): 111 to 164 s each on 8 vCPUs (AMD EPYC).", "PBEsol relaxation of a clean slab (16 atoms): 26 s on 16 vCPUs (Intel Xeon).", "PBEsol relaxation of whole layers, with the search for lower states, in the DFT code, 3 runs (17 to 19 atoms): 67 to 175 s each on 16 vCPUs (AMD EPYC).", "PBEsol relaxation of whole layers from a shifted start, with no symmetry, in the DFT code, 3 runs (17 to 19 atoms): 64 to 82 s each on 16 vCPUs (AMD EPYC, Intel Xeon).", "rev-vdW-DF2 relaxation of a clean slab (16 atoms): 38 s on 16 vCPUs (Intel Xeon).", "rev-vdW-DF2 relaxation of whole layers, with the search for lower states, in the DFT code, 3 runs (17 to 19 atoms): 67 to 186 s each on 16 vCPUs (AMD EPYC).", "rev-vdW-DF2 relaxation of whole layers from a shifted start, with no symmetry, in the DFT code, 3 runs (17 to 19 atoms): 54 to 64 s each on 16 vCPUs (AMD EPYC, Intel Xeon).", "RPBE relaxation of a clean slab (16 atoms): 18 s on 16 vCPUs (AMD EPYC).", "RPBE relaxation of whole layers, with the search for lower states, in the DFT code, 3 runs (17 to 19 atoms): 95 to 456 s each on 16 vCPUs (Intel Xeon).", "RPBE relaxation of whole layers from a shifted start, with no symmetry, in the DFT code, 3 runs (17 to 19 atoms): 40 to 67 s each on 16 vCPUs (AMD EPYC, Intel Xeon).", "r²SCAN+rVV10 relaxation of whole layers, with the search for lower states, in the DFT code, 2 runs (19 atoms): 236 to 894 s each on 16 vCPUs (AMD EPYC, Intel Xeon).", "r²SCAN+rVV10 relaxation of whole layers from a shifted start, with no symmetry, in the DFT code, 3 runs (19 atoms): 101 to 124 s each on 16 vCPUs (Intel Xeon).", "r²SCAN+rVV10 single point of a clean slab, with the search for lower states, in the DFT code (16 atoms): 154 s on 16 vCPUs (AMD EPYC).", "r²SCAN+rVV10 states of a free atom in the DFT code (1 atoms): 222 s on 8 vCPUs (AMD EPYC).", "r²SCAN+rVV10 relaxation of a bulk metal in the DFT code (1 atoms): 7 s on 8 vCPUs (AMD EPYC).", "PBEsol single point of a clean slab, with the search for lower states, in the DFT code (16 atoms): 288 s on 16 vCPUs (Intel Xeon).", "PBEsol states of a free atom in the DFT code (1 atoms): 65 s on 8 vCPUs (AMD EPYC).", "PBEsol relaxation of a bulk metal in the DFT code (1 atoms): 5 s on 8 vCPUs (AMD EPYC).", "rev-vdW-DF2 single point of a clean slab, with the search for lower states, in the DFT code (16 atoms): 115 s on 16 vCPUs (AMD EPYC).", "rev-vdW-DF2 states of a free atom in the DFT code (1 atoms): 147 s on 8 vCPUs (AMD EPYC).", "rev-vdW-DF2 relaxation of a bulk metal in the DFT code (1 atoms): 6 s on 8 vCPUs (AMD EPYC).", "RPBE single point of a clean slab, with the search for lower states, in the DFT code (16 atoms): 131 s on 16 vCPUs (AMD EPYC).", "RPBE states of a free atom in the DFT code (1 atoms): 41 s on 8 vCPUs (AMD EPYC).", "RPBE relaxation of a bulk metal in the DFT code (1 atoms): 6 s on 8 vCPUs (AMD EPYC)."]}